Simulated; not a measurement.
{"material": "Pm-3m LaZn(111) on R-3c Al₂O₃(01-12)", "family": "metals on semiconductors and insulators", "design": {"substrate": "Al2O3", "film": "LaZn", "fit": 1}, "method": "One abrupt interface between two stoichiometric slabs in vacuum, at 0 K, with the film strained to the substrate. Indices are on the axes of each space group's standard setting. Each crystal was relaxed beforehand in r²SCAN+rVV10 in VASP. The learned potential PET-MAD ranked its faces and endings, and with D3 chose the arrangement, and but for magnetic metals and some other magnets set the film's thinning and inner displacements and each slab's far face, which DFT holds as they are. r²SCAN+rVV10 in our DFT code (PAW, 480 eV, dipole correction) relaxed up to 6 Å on each side of the interface, and the same atoms of each slab alone, for up to three pairs of endings. The values are those of the pair with the highest work of separation less the cost of its two cuts, which is the potential's less what the bare slabs gain in DFT. Band edges are those of the unstrained bulk crystals in HSE06, plus any spin–orbit shift from r²SCAN in VASP, lined up by the atoms' potentials in each slab's middle, and followed to the interface along any field there.", "check_against_measurements": {"summary": "The barriers were compared with published measurements on 249 pairs, whatever face was measured and with a pair's two barriers related by its measured gap, and were 0.45 eV off for electrons and 0.53 for holes (root mean square), with the largest misses on wide gaps. Their differences between two substrates under one metal beat predicting none, though for electrons only narrowly without the gaps of over 5 eV, but those between two metals on one substrate didn't: they were 0.44 eV off against 0.38, though 70% of those measured at 0.2 eV or more had the right sign. The works were compared with those of 62 pairs, mostly from liquid drops on ceramics or glass and then raised by 28% (the median by which the solid metals' calculated surface energies exceed their liquids' measured surface tensions), and were 0.76 J/m² too high on average, most of all on nitrides, SiC and diamond, and their differences were worse than predicting none (1.04 against 0.54 J/m²). The dipole is unchecked. Where two metals' barriers were calculated to differ by 0.65 eV or more, the measured difference was typically a third of that, so a ranking of metals is the calculation's, and may not hold in real contacts. The 25 electron barriers that were calculated at 0.6 eV or less, with 1.5 eV or more for holes, were 0.5 eV too low on average. About a fifth of the library was added after this comparison: most of its magnets, ordered alloys and semimetals, every crystal of over 24 atoms, and those with Pr, Nd or a noble gas. Eleven electron barriers with those metals, seven of them Cr's, were then 0.77 eV off, or 0.43 without Cr on BN, which was 2.2 eV too low. Three more were stopped unfinished.", "properties": {"electron barrier": {"bar": "missed, with an error in a change of substrate of 0.63 eV, against a bar of 0.40 and 1.31 for predicting no change", "least_change_taken_as_resolved": "0.65 eV"}, "hole barrier": {"bar": "missed, with an error in a change of substrate of 0.80 eV, against a bar of 0.40 and 1.71 for predicting no change", "least_change_taken_as_resolved": "0.8 eV"}}, "failed": {"a barrier's change between two metals on one substrate": "an error of 0.44 eV, against a bar of 0.40 and 0.38 for predicting no change", "work of separation": "an error in a change of 1.04 J/m², against a bar of 0.45 and 0.54 for predicting no change"}}, "known_limit": "Against measurements of liquid metals on crystals with a gap, this method's works of separation did worse than predicting no change. They are those of ideal, clean faces, and can be many times the measured ones, above all on diamond, SiC and nitrides. Our DFT code often warns that a k-mesh, which is shifted off Γ, lacks the crystal's symmetry. For 107 bulk crystals with that warning, the HSE06 gaps were within 0.1 eV of VASP's. Its effect on the slabs is untested.", "warnings": ["Nothing tests how far the two crystals would react in time, or whether this interface could be grown. Other faces, endings or oxygen contents can give very different values."], "caution": "Some of these results are doubtful; see the notes after them.", "substrate": {"formula": "Al2O3", "space_group": "R-3c", "lattice_lengths_A": [4.749, 4.749, 12.952], "face": "(01-12)", "cells_in_the_ending": 1, "outer_planes_before_relaxing": "O₂, Al₂ at 0.4 Å, O₂ at 1.1 Å, Al₂ at 1.8 Å", "on_the_relaxed_bare_face": "each element's outermost atom lies at a depth of 0.0 Å for O and 0.4 Å for Al", "hse06_gap_eV": 8.2, "r2scan_rvv10_gap_without_spin_orbit_coupling_eV": 7.18, "spin_orbit_coupling_included": false, "bare_ionisation_energy_eV": 8.26, "bare_electron_affinity_eV": 0.06}, "film": {"formula": "LaZn", "space_group": "Pm-3m", "lattice_lengths_A": [3.736, 3.736, 3.736], "face": "(111)", "cells_in_the_ending": 1, "outer_planes_before_relaxing": "Zn, La at 1.1 Å, Zn at 2.2 Å", "on_the_relaxed_bare_face": "each element's outermost atom lies at a depth of 0.0 Å for Zn and 0.6 Å for La", "note": "The lattice lengths are the unstrained crystal's, and the bare levels the strained film's.", "bare_work_function_eV": 3.41}, "fit": "2 cells of LaZn(111) on 2 of Al₂O₃(01-12), with [10-1] along [01-1-1], in 48.6 Å² and 124 atoms; the film is strained by +3.8% and −3.2% in the plane and −0.1% along its normal", "values": {"electron_barrier_eV": 3.24, "hole_barrier_eV": 4.95, "work_of_separation_J_per_m2": 1.49, "shortest_distance_across_A": 2.27, "interface_dipole_eV": 0.11}, "standard_errors": {"work_of_separation_J_per_m2": 0.07, "electron_barrier_eV": 0.13, "hole_barrier_eV": 0.13, "interface_dipole_eV": 0.31, "shortest_distance_across_A": 0.05}, "definitions": {"electron_barrier_eV": "The substrate's conduction edge less the Fermi level.", "hole_barrier_eV": "The Fermi level less the substrate's valence edge.", "work_of_separation_J_per_m2": "The energy to part the interface into two relaxed slabs, with the film still strained.", "shortest_distance_across_A": "The shortest distance between an atom of the substrate and one of the film.", "interface_dipole_eV": "How far joining raises the film's levels against the substrate's, from where a common vacuum level puts them.", "standard_errors": "Rough allowances for tied endings, a field in a slab, charge in r²SCAN's bands or a semimetal's gap on the k-mesh. They aren't statistical, and leave out the method's own error."}, "search": ["the learned potential PET-MAD, with D3's dispersion, relaxed 32 placings of 2 pairs of endings, and has a work of separation of 1.32 J/m² for this one", "Al₂O₃ ends, before relaxing and in one cell of its face, in O₂, Al₂ at 0.4 Å, O₂ at 1.1 Å, Al₂ at 1.8 Å", "LaZn ends, before relaxing and in one cell of its face, in Zn, La at 1.1 Å, Zn at 2.2 Å"], "other_endings": ["in the same DFT with LaZn ending in La, Zn at 1.1 Å, La at 2.2 Å, which ranks 0.14 J/m² behind: electron barrier 2.98 eV, hole barrier 5.22 eV, dipole −0.52 eV and work of separation 1.34 J/m², with a bare work function of 2.52 eV for LaZn and La–O nearest across (its joined cell's furthest atom, of La, moved 0.87 Å)", "another pair of endings ties with the first, in this ranking or in the potential's alone, so its values could have come first"], "bonding": "shortest distance across 2.27 Å (Zn–O, the film's atom first); contacts within 1.17 times their covalent radii and 0.7 Å of both atoms' shortest: La–O 6.2 per nm² at 2.38–2.64 Å, Zn–Al 4.1 per nm² at 2.67–2.75 Å", "structure": {"cell_A": [[0.0, 5.115, 0.0], [-9.498, 0.0, 0.0], [0.0, 0.0, 43.2]], "symbols": "O O Al Al O O Al Al O O O O Al Al O O Al Al O O O O Al Al O O Al Al O O O O Al Al O O Al Al O O O O Al Al O O Al Al O O O O Al Al O O Al Al O O O O Al Al O O Al Al O O O O Al Al O O Al Al O O O O Al Al O O Al Al O O O O Al Al O O Al Al O O La Zn La Zn La Zn La Zn La Zn La Zn La Zn La Zn La Zn La Zn La Zn La Zn", "substrate_atoms": 100, "positions_from_the_learned_potential_A": [[-1.61, 1.02, 7.1], [-0.77, 3.57, 7.1], [-0.13, 0.12, 7.5], [-2.24, 2.68, 7.5], [-3.3, 4.15, 8.01], [-3.82, 1.6, 8.01], [-2.39, 0.47, 8.79], [-4.73, 3.03, 8.79], [-0.73, 4.85, 9.24], [-1.64, 2.29, 9.23], [-4.01, 3.12, 10.51], [-3.11, 0.56, 10.51], [-2.37, 2.35, 10.9], [-0.0, 4.91, 10.9], [-0.92, 1.23, 11.6], [-1.45, 3.79, 11.6], [-4.75, 2.68, 12.31], [-2.37, 0.12, 12.31], [-3.1, 1.91, 12.67], [-4.02, 4.47, 12.67], [-1.65, 0.21, 14.01], [-0.73, 2.76, 14.01], [-0.0, 4.55, 14.37], [-2.37, 2.0, 14.37], [-3.29, 3.44, 15.08], [-3.83, 0.88, 15.08], [-2.37, 4.88, 15.78], [-4.75, 2.32, 15.78], [-0.73, 4.11, 16.14], [-1.65, 1.56, 16.14], [-4.02, 2.41, 17.49], [-3.1, 4.97, 17.49], [-2.37, 1.64, 17.84], [-0.0, 4.2, 17.84], [-0.92, 0.53, 18.55], [-1.45, 3.08, 18.55], [-4.75, 1.97, 19.24], [-2.37, 4.52, 19.25], [-3.11, 1.2, 19.62], [-4.02, 3.76, 19.62], [-1.66, 4.6, 20.95], [-0.73, 2.05, 20.94], [-0.02, 3.86, 21.34], [-2.37, 1.24, 21.31], [-3.31, 2.68, 22.05], [-3.83, 0.15, 22.06], [-2.36, 4.13, 22.82], [-4.76, 1.63, 22.67], [-0.74, 3.35, 23.08], [-1.61, 0.79, 23.07], [-6.36, 1.02, 7.1], [-5.51, 3.57, 7.1], [-4.88, 0.12, 7.5], [-6.99, 2.68, 7.5], [-8.05, 4.15, 8.01], [-8.57, 1.6, 8.01], [-7.14, 0.47, 8.79], [-9.48, 3.03, 8.79], [-5.48, 4.85, 9.24], [-6.39, 2.29, 9.23], [-8.76, 3.12, 10.51], [-7.86, 0.56, 10.51], [-7.12, 2.35, 10.9], [-4.75, 4.91, 10.9], [-5.67, 1.23, 11.6], [-6.2, 3.79, 11.6], [-9.5, 2.68, 12.31], [-7.12, 0.12, 12.31], [-7.85, 1.91, 12.67], [-8.77, 4.47, 12.67], [-6.4, 0.21, 14.01], [-5.48, 2.76, 14.01], [-4.75, 4.55, 14.37], [-7.12, 2.0, 14.37], [-8.04, 3.44, 15.08], [-8.58, 0.88, 15.08], [-7.12, 4.88, 15.78], [-9.5, 2.32, 15.78], [-5.48, 4.11, 16.14], [-6.4, 1.56, 16.14], [-8.77, 2.41, 17.49], [-7.85, 4.97, 17.49], [-7.12, 1.64, 17.84], [-4.75, 4.2, 17.84], [-5.67, 0.53, 18.56], [-6.21, 3.09, 18.55], [-9.5, 1.97, 19.25], [-7.13, 4.53, 19.26], [-7.85, 1.21, 19.63], [-8.77, 3.76, 19.64], [-6.4, 4.61, 20.96], [-5.48, 2.07, 20.93], [-4.77, 3.85, 21.31], [-7.12, 1.3, 21.32], [-8.03, 2.71, 22.13], [-8.58, 0.19, 22.06], [-7.1, 4.26, 22.81], [-0.05, 1.66, 22.7], [-5.54, 3.32, 23.14], [-6.33, 0.83, 23.06], [-5.03, 0.17, 36.1], [-1.9, 0.18, 35.23], [-3.56, 2.74, 34.13], [-5.17, 0.19, 33.08], [-2.04, 0.19, 32.01], [-3.67, 2.76, 30.97], [-5.25, 0.2, 29.89], [-2.03, 0.23, 28.61], [-3.67, 2.79, 27.8], [-5.17, 0.08, 26.74], [-2.27, 1.07, 25.31], [-4.09, 3.72, 24.86], [-0.28, 2.73, 36.1], [-6.65, 2.74, 35.23], [-8.31, 0.19, 34.13], [-0.42, 2.75, 33.08], [-6.79, 2.75, 32.01], [-8.42, 0.2, 30.97], [-0.5, 2.76, 29.89], [-6.8, 2.72, 28.51], [-8.41, 0.13, 27.74], [-0.28, 2.78, 26.78], [-6.84, 2.05, 25.08], [-8.97, 4.28, 24.81]], "relaxed_positions_A": [[-1.61, 1.02, 7.1], [-0.77, 3.57, 7.1], [-0.13, 0.12, 7.5], [-2.24, 2.68, 7.5], [-3.3, 4.15, 8.01], [-3.82, 1.6, 8.01], [-2.39, 0.47, 8.79], [-4.73, 3.03, 8.79], [-0.73, 4.85, 9.24], [-1.64, 2.29, 9.23], [-4.01, 3.12, 10.51], [-3.11, 0.56, 10.51], [-2.37, 2.35, 10.9], [-0.0, 4.91, 10.9], [-0.92, 1.23, 11.6], [-1.45, 3.79, 11.6], [-4.75, 2.68, 12.31], [-2.37, 0.12, 12.31], [-3.1, 1.91, 12.67], [-4.02, 4.47, 12.67], [-1.65, 0.21, 14.01], [-0.73, 2.76, 14.01], [0.0, 4.55, 14.37], [-2.37, 2.0, 14.37], [-3.29, 3.44, 15.08], [-3.83, 0.88, 15.08], [-2.37, 4.88, 15.78], [-4.75, 2.32, 15.78], [-0.73, 4.11, 16.14], [-1.65, 1.56, 16.14], [-4.02, 2.41, 17.49], [-3.1, 4.97, 17.49], [-2.37, 1.64, 17.84], [0.0, 4.2, 17.84], [-0.92, 0.53, 18.55], [-1.45, 3.08, 18.54], [-4.75, 1.97, 19.25], [-2.38, 4.52, 19.26], [-3.1, 1.2, 19.62], [-4.03, 3.76, 19.62], [-1.66, 4.6, 20.95], [-0.73, 2.04, 20.94], [-0.01, 3.86, 21.34], [-2.37, 1.24, 21.32], [-3.31, 2.7, 22.02], [-3.83, 0.15, 22.06], [-2.35, 4.13, 22.81], [-4.75, 1.64, 22.68], [-0.71, 3.37, 23.06], [-1.62, 0.8, 23.07], [-6.36, 1.02, 7.1], [-5.51, 3.57, 7.1], [-4.88, 0.12, 7.5], [-6.99, 2.68, 7.5], [-8.05, 4.15, 8.01], [-8.57, 1.6, 8.01], [-7.14, 0.47, 8.79], [-9.48, 3.03, 8.79], [-5.48, 4.85, 9.24], [-6.39, 2.29, 9.23], [-8.76, 3.12, 10.51], [-7.86, 0.56, 10.51], [-7.12, 2.35, 10.9], [-4.75, 4.91, 10.9], [-5.67, 1.23, 11.6], [-6.2, 3.79, 11.6], [-9.5, 2.68, 12.31], [-7.12, 0.12, 12.31], [-7.85, 1.91, 12.67], [-8.77, 4.47, 12.67], [-6.4, 0.21, 14.01], [-5.48, 2.76, 14.01], [-4.75, 4.55, 14.37], [-7.12, 2.0, 14.37], [-8.04, 3.44, 15.08], [-8.58, 0.88, 15.08], [-7.12, 4.88, 15.78], [-9.5, 2.32, 15.78], [-5.48, 4.11, 16.14], [-6.4, 1.56, 16.14], [-8.77, 2.41, 17.49], [-7.85, 4.97, 17.49], [-7.12, 1.64, 17.84], [-4.75, 4.2, 17.84], [-5.67, 0.53, 18.55], [-6.21, 3.09, 18.54], [-9.5, 1.97, 19.26], [-7.12, 4.53, 19.27], [-7.85, 1.21, 19.62], [-8.77, 3.76, 19.64], [-6.4, 4.61, 20.96], [-5.48, 2.06, 20.94], [-4.76, 3.85, 21.32], [-7.12, 1.3, 21.33], [-8.03, 2.72, 22.11], [-8.58, 0.2, 22.06], [-7.1, 4.26, 22.8], [-0.06, 1.67, 22.69], [-5.54, 3.33, 23.13], [-6.34, 0.84, 23.07], [-4.95, 0.1, 36.07], [-1.82, 0.11, 35.2], [-3.48, 2.68, 34.1], [-5.09, 0.13, 33.05], [-1.96, 0.13, 31.98], [-3.59, 2.69, 30.94], [-5.17, 0.13, 29.86], [-1.96, 0.09, 28.66], [-3.63, 2.63, 27.81], [-5.22, -0.16, 26.71], [-2.21, 0.93, 25.37], [-4.0, 3.58, 24.84], [-0.2, 2.66, 36.07], [-6.57, 2.67, 35.2], [-8.23, 0.12, 34.1], [-0.34, 2.68, 33.05], [-6.7, 2.68, 31.98], [-8.34, 0.13, 30.94], [-0.42, 2.69, 29.86], [-6.73, 2.76, 28.55], [-8.35, 0.19, 27.63], [-0.41, 2.91, 26.76], [-6.72, 2.07, 25.12], [-9.01, 4.24, 24.78]], "largest_force_eV_per_A": 0.042}, "notes_on_the_results": {"warnings": ["The joined cell has rearranged, moving an atom of Zn in LaZn by 1.2 Å, and another search could end elsewhere."]}, "run_times": ["structure search with the learned potential PET-MAD and D3 (124 atoms): 471 s on 16 vCPUs (AMD EPYC).", "r²SCAN+rVV10 potentials and edges of a bulk crystal in our DFT code (10 atoms): 8 s on 16 vCPUs (AMD EPYC).", "HSE06 band edges of a bulk crystal in our DFT code (10 atoms): 20 s on 16 vCPUs (Intel Xeon).", "r²SCAN+rVV10 relaxation of a slab in our DFT code, 5 runs (24 to 124 atoms): 41 to 366 s each on 16 vCPUs (Intel Xeon).", "r²SCAN+rVV10 single point of a slab in our DFT code, 5 runs (24 to 124 atoms): 30 to 236 s each on 16 vCPUs (Intel Xeon)."]}